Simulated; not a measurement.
{"material": "I4/mmm KAgO(101) on P6₃mc AlN(11-20)", "family": "junctions of semiconductors and insulators", "design": {"substrate": "AlN", "film": "KAgO", "fit": 1}, "method": "One abrupt interface between two stoichiometric slabs in vacuum, at 0 K, with the film strained to the substrate. Indices are on the axes of each space group's standard setting. Each crystal was relaxed beforehand in r²SCAN+rVV10 in VASP. The learned potential PET-MAD ranked its faces and endings, and with D3 chose the arrangement, and but for magnetic metals and some other magnets set the film's thinning and inner displacements and each slab's far face, which DFT holds as they are. r²SCAN+rVV10 in our DFT code (PAW, 480 eV, dipole correction) relaxed up to 6 Å on each side of the interface, and the same atoms of each slab alone, for up to three pairs of endings. The values are those of the pair with the highest work of separation less the cost of its two cuts, which is the potential's less what the bare slabs gain in DFT. Band edges are those of the unstrained bulk crystals in HSE06, plus any spin–orbit shift from r²SCAN in VASP, lined up by the atoms' potentials in each slab's middle, and followed to the interface along any field there.", "check_against_measurements": {"summary": "The valence offsets were compared with published measurements on 103 pairs, whatever face was measured, and the conduction offsets on 40, many of them derived from measured gaps. They were 0.91 and 0.93 eV off (root mean square). Half of the valence offsets were within 0.38 eV, but 19 missed by over 1 eV, and the worst by 3.9 eV. Sorted afterwards, those with a face that is said to be made neutral by a partly filled plane, or with a warning of a field, did no better than predicting no change, and those with a gap of over 6 eV were about 1.2 eV off. The work and the dipole are unchecked. About a fifth of the library was added after this comparison: most of its magnets, ordered alloys and semimetals, every crystal of over 24 atoms, and those with Pr, Nd or a noble gas.", "properties": {"valence offset": {"bar": "missed, with a mean error in a change of 0.92 eV, against a bar of 0.35 and 1.76 for predicting no change", "least_change_taken_as_resolved": "0.95 eV"}, "conduction offset": {"bar": "missed, with a mean error in a change of 0.70 eV, against a bar of 0.35 and 1.42 for predicting no change", "least_change_taken_as_resolved": "0.95 eV"}}}, "known_limit": "Our DFT code often warns that a k-mesh, which is shifted off Γ, lacks the crystal's symmetry. For 107 bulk crystals with that warning, the HSE06 gaps were within 0.1 eV of VASP's. Its effect on the slabs is untested.", "warnings": ["Nothing tests how far the two crystals would react in time, or whether this interface could be grown. Other faces, endings or oxygen contents can give very different values."], "caution": "Some of these results are doubtful; see the notes after them.", "substrate": {"formula": "AlN", "space_group": "P6_3mc", "lattice_lengths_A": [3.102, 3.102, 4.972], "face": "(11-20)", "cells_in_the_ending": 1, "outer_planes_before_relaxing": "Al₂N₂, Al₂N₂ at 1.6 Å", "on_the_relaxed_bare_face": "each element's outermost atom lies at a depth of 0.0 Å for N and 0.2 Å for Al", "hse06_gap_eV": 5.64, "r2scan_rvv10_gap_without_spin_orbit_coupling_eV": 4.88, "spin_orbit_coupling_included": false, "bare_ionisation_energy_eV": 6.85, "bare_electron_affinity_eV": 1.2}, "film": {"formula": "KAgO", "space_group": "I4/mmm", "lattice_lengths_A": [9.773, 9.773, 5.406], "face": "(101)", "cells_in_the_ending": 1, "outer_planes_before_relaxing": "K, O at 1.0 Å, KAg₂ at 1.6 Å, O₂ at 2.4 Å (the cut goes through a plane of K₂, and leaves it partly filled, with K)", "on_the_relaxed_bare_face": "each element's outermost atom lies at a depth of 0.0 Å for K, 0.9 Å for O and 1.5 Å for Ag", "note": "The lattice lengths are the unstrained crystal's, and the bare levels the strained film's.", "hse06_gap_eV": 2.96, "r2scan_rvv10_gap_without_spin_orbit_coupling_eV": 1.88, "spin_orbit_coupling_included": true, "bare_ionisation_energy_eV": 3.68, "bare_electron_affinity_eV": 0.72}, "fit": "1 cell of KAgO(101) on 2 of AlN(11-20), with [11-1] along [1-101], in 53.4 Å² and 144 atoms; the film is strained by +1.8% and −3.8% in the plane and +1.5% along its normal", "values": {"valence_offset_eV": 1.02, "conduction_offset_eV": -1.67, "work_of_separation_J_per_m2": 0.98, "shortest_distance_across_A": 1.8, "interface_dipole_eV": -2.15, "alignment": "straddling (type I), with the lower conduction edge in KAgO and the higher valence edge in KAgO"}, "standard_errors": {}, "definitions": {"valence_offset_eV": "The film's valence edge less the substrate's.", "conduction_offset_eV": "The film's conduction edge less the substrate's.", "work_of_separation_J_per_m2": "The energy to part the interface into two relaxed slabs, with the film still strained.", "shortest_distance_across_A": "The shortest distance between an atom of the substrate and one of the film.", "interface_dipole_eV": "How far joining raises the film's levels against the substrate's, from where a common vacuum level puts them."}, "search": ["the learned potential PET-MAD, with D3's dispersion, relaxed 32 placings, and has a work of separation of 1.04 J/m² for this one", "AlN ends, before relaxing and in one cell of its face, in Al₂N₂, Al₂N₂ at 1.6 Å", "KAgO ends, before relaxing and in one cell of its face, in K, O at 1.0 Å, KAg₂ at 1.6 Å, O₂ at 2.4 Å (the cut goes through a plane of K₂, and leaves it partly filled, with K)"], "other_endings": [], "bonding": "shortest distance across 1.80 Å (O–Al, the film's atom first); contacts within 1.17 times their covalent radii and 0.7 Å of both atoms' shortest: O–Al 1.9 per nm² at 1.80 Å, K–N 5.6 per nm² at 2.68–3.10 Å, K–Al 3.7 per nm² at 2.95–3.24 Å, Ag–Al 1.9 per nm² at 3.04 Å", "structure": {"cell_A": [[4.972, 5.372, 0.0], [-4.972, 5.372, 0.0], [0.0, 0.0, 50.4]], "symbols": "Al Al N N Al Al N N Al Al N N Al Al N N Al Al N N Al Al N N Al Al N N Al Al N N Al Al N N Al Al N N Al Al N N Al Al N N Al Al N N Al Al N N Al Al N N Al Al N N Al Al N N Al Al N N Al Al N N Al Al N N Al Al N N Al Al N N Al Al N N Al Al N N K O K Ag Ag O O Ag Ag K O K K O K Ag Ag O O Ag Ag K O K K O K Ag Ag O O Ag Ag K O K K O K Ag Ag O O Ag Ag K O K", "substrate_atoms": 96, "positions_from_the_learned_potential_A": [[-0.1, 6.11, 6.68], [2.38, 4.64, 6.68], [-1.86, 6.27, 6.51], [0.62, 4.48, 6.51], [0.0, 8.94, 7.99], [-2.48, 7.18, 7.99], [3.08, 3.58, 8.03], [0.59, 1.79, 8.03], [-0.01, 6.26, 9.6], [2.48, 4.48, 9.6], [-1.91, 6.28, 9.59], [0.58, 4.47, 9.58], [-0.01, 8.95, 11.14], [-2.49, 7.17, 11.14], [3.07, 3.58, 11.14], [0.58, 1.79, 11.14], [-0.01, 6.27, 12.69], [2.48, 4.48, 12.69], [-1.91, 6.27, 12.69], [0.58, 4.48, 12.69], [-0.01, 8.95, 14.24], [-2.49, 7.16, 14.24], [3.07, 3.58, 14.24], [0.58, 1.79, 14.24], [-0.01, 6.27, 15.79], [2.48, 4.48, 15.79], [-1.91, 6.27, 15.79], [0.58, 4.48, 15.79], [-0.01, 8.95, 17.34], [-2.49, 7.16, 17.34], [3.07, 3.58, 17.34], [0.58, 1.79, 17.34], [-0.01, 6.26, 18.89], [2.47, 4.48, 18.88], [-1.9, 6.27, 18.89], [0.57, 4.47, 18.91], [-0.01, 8.95, 20.38], [-2.5, 7.17, 20.42], [3.06, 3.59, 20.44], [0.58, 1.79, 20.44], [-0.0, 6.23, 22.05], [2.46, 4.48, 22.01], [-1.89, 6.29, 22.0], [0.58, 4.45, 22.09], [-0.1, 8.78, 23.2], [-2.63, 7.3, 23.37], [3.13, 3.56, 23.51], [0.58, 1.77, 23.51], [-0.1, 0.73, 6.68], [-2.59, 4.64, 6.68], [3.11, 6.27, 6.51], [0.62, 9.85, 6.51], [0.0, 3.57, 7.99], [2.49, 7.18, 7.99], [-1.89, 3.58, 8.03], [0.59, 7.16, 8.03], [-0.01, 0.89, 9.6], [-2.49, 4.48, 9.6], [3.06, 6.28, 9.59], [0.58, 9.84, 9.58], [-0.01, 3.58, 11.14], [2.48, 7.17, 11.14], [-1.9, 3.58, 11.14], [0.58, 7.16, 11.14], [-0.01, 0.9, 12.69], [-2.49, 4.48, 12.69], [3.07, 6.27, 12.69], [0.58, 9.85, 12.69], [-0.01, 3.58, 14.24], [2.48, 7.16, 14.24], [-1.91, 3.58, 14.24], [0.58, 7.16, 14.24], [-0.01, 0.9, 15.79], [-2.49, 4.48, 15.79], [3.07, 6.27, 15.79], [0.58, 9.85, 15.79], [-0.01, 3.58, 17.34], [2.48, 7.16, 17.34], [-1.91, 3.58, 17.34], [0.58, 7.16, 17.34], [-0.0, 0.9, 18.88], [-2.49, 4.48, 18.88], [3.07, 6.26, 18.88], [0.59, 9.85, 18.87], [-0.01, 3.58, 20.49], [2.48, 7.17, 20.39], [-1.91, 3.59, 20.44], [0.58, 7.15, 20.45], [-0.01, 0.91, 22.02], [-2.47, 4.53, 22.01], [3.07, 6.26, 21.97], [0.59, 9.87, 21.93], [-0.1, 3.5, 23.69], [2.37, 7.44, 23.18], [-1.92, 3.65, 23.51], [0.64, 7.18, 23.54], [-1.45, 4.91, 43.89], [0.06, 6.56, 42.96], [0.17, 2.04, 42.26], [-1.41, 7.75, 42.23], [1.61, 7.71, 42.35], [2.09, 3.56, 41.46], [-1.85, 3.58, 41.68], [-3.32, 4.79, 40.87], [3.58, 4.8, 40.8], [0.18, 5.12, 40.7], [0.15, 0.6, 40.12], [-1.63, 2.33, 39.16], [1.92, 2.31, 39.12], [0.14, 4.01, 38.19], [0.13, 10.33, 37.62], [-1.36, 5.21, 37.48], [1.63, 5.21, 37.47], [-2.82, 6.45, 36.76], [3.09, 6.44, 36.75], [1.63, 7.68, 36.03], [-1.36, 7.68, 36.03], [0.14, 2.56, 35.88], [0.13, 8.87, 35.32], [3.34, 5.18, 34.35], [-3.07, 5.19, 34.36], [0.14, 1.5, 33.39], [0.13, 7.81, 32.82], [-1.36, 2.69, 32.68], [1.63, 2.69, 32.67], [-2.82, 3.93, 31.96], [3.09, 3.93, 31.95], [1.63, 5.16, 31.23], [-1.36, 5.17, 31.23], [-4.83, 5.42, 31.09], [0.13, 6.34, 30.48], [-1.66, 8.06, 29.53], [1.89, 8.08, 29.61], [0.13, 9.74, 28.59], [0.13, 5.31, 27.92], [3.71, 5.73, 27.99], [-3.32, 5.53, 27.87], [2.25, 6.97, 27.27], [-1.89, 6.79, 27.18], [1.61, 2.47, 26.2], [-1.36, 2.86, 26.32], [0.13, 8.19, 26.36], [0.25, 3.92, 25.41], [2.27, 5.38, 25.24]], "relaxed_positions_A": [[-0.1, 6.11, 6.68], [2.38, 4.64, 6.68], [-1.86, 6.27, 6.51], [0.62, 4.48, 6.51], [0.0, 8.94, 7.99], [-2.48, 7.18, 7.99], [3.08, 3.58, 8.03], [0.59, 1.79, 8.03], [-0.01, 6.26, 9.6], [2.48, 4.48, 9.6], [-1.91, 6.28, 9.59], [0.58, 4.47, 9.58], [-0.01, 8.95, 11.14], [-2.49, 7.17, 11.14], [3.07, 3.58, 11.14], [0.58, 1.79, 11.14], [-0.01, 6.27, 12.69], [2.48, 4.48, 12.69], [-1.91, 6.27, 12.69], [0.58, 4.48, 12.69], [-0.01, 8.95, 14.24], [-2.49, 7.16, 14.24], [3.07, 3.58, 14.24], [0.58, 1.79, 14.24], [-0.01, 6.27, 15.79], [2.48, 4.48, 15.79], [-1.91, 6.27, 15.79], [0.58, 4.48, 15.79], [-0.01, 8.95, 17.34], [-2.49, 7.16, 17.34], [3.07, 3.58, 17.34], [0.58, 1.79, 17.34], [-0.01, 6.26, 18.9], [2.47, 4.47, 18.89], [-1.9, 6.27, 18.89], [0.57, 4.47, 18.91], [-0.01, 8.95, 20.4], [-2.5, 7.17, 20.43], [3.06, 3.59, 20.44], [0.58, 1.79, 20.44], [0.0, 6.22, 22.06], [2.46, 4.48, 22.03], [-1.89, 6.29, 22.0], [0.58, 4.45, 22.1], [-0.08, 8.79, 23.24], [-2.62, 7.3, 23.39], [3.14, 3.56, 23.52], [0.58, 1.77, 23.53], [-0.1, 0.73, 6.68], [-2.59, 4.64, 6.68], [3.11, 6.27, 6.51], [0.62, 9.85, 6.51], [0.0, 3.57, 7.99], [2.49, 7.18, 7.99], [-1.89, 3.58, 8.03], [0.59, 7.16, 8.03], [-0.01, 0.89, 9.6], [-2.49, 4.48, 9.6], [3.06, 6.28, 9.59], [0.58, 9.84, 9.58], [-0.01, 3.58, 11.14], [2.48, 7.17, 11.14], [-1.9, 3.58, 11.14], [0.58, 7.16, 11.14], [-0.01, 0.9, 12.69], [-2.49, 4.48, 12.69], [3.07, 6.27, 12.69], [0.58, 9.85, 12.69], [-0.01, 3.58, 14.24], [2.48, 7.16, 14.24], [-1.91, 3.58, 14.24], [0.58, 7.16, 14.24], [-0.01, 0.9, 15.79], [-2.49, 4.48, 15.79], [3.07, 6.27, 15.79], [0.58, 9.85, 15.79], [-0.01, 3.58, 17.34], [2.48, 7.16, 17.34], [-1.91, 3.58, 17.34], [0.58, 7.16, 17.34], [-0.0, 0.9, 18.89], [-2.49, 4.48, 18.89], [3.07, 6.26, 18.88], [0.59, 9.85, 18.87], [-0.0, 3.58, 20.5], [2.48, 7.17, 20.4], [-1.91, 3.59, 20.44], [0.58, 7.15, 20.46], [-0.01, 0.91, 22.03], [-2.47, 4.52, 22.02], [3.07, 6.26, 21.97], [0.6, 9.87, 21.94], [-0.09, 3.5, 23.72], [2.38, 7.42, 23.21], [-1.91, 3.64, 23.52], [0.64, 7.17, 23.55], [-1.46, 4.91, 43.93], [0.06, 6.57, 43.0], [0.17, 2.05, 42.3], [-1.41, 7.76, 42.27], [1.61, 7.71, 42.39], [2.09, 3.56, 41.49], [-1.85, 3.59, 41.71], [-3.33, 4.79, 40.91], [3.57, 4.81, 40.83], [0.17, 5.13, 40.74], [0.15, 0.61, 40.15], [-1.63, 2.34, 39.2], [1.92, 2.32, 39.15], [0.13, 4.02, 38.22], [0.13, 10.33, 37.66], [-1.36, 5.22, 37.51], [1.63, 5.21, 37.51], [-2.83, 6.46, 36.8], [3.09, 6.45, 36.78], [1.63, 7.68, 36.06], [-1.37, 7.69, 36.07], [0.14, 2.57, 35.92], [0.13, 8.88, 35.35], [3.33, 5.18, 34.39], [-3.07, 5.2, 34.39], [0.13, 1.5, 33.42], [0.13, 7.82, 32.86], [-1.36, 2.7, 32.71], [1.63, 2.7, 32.71], [-2.83, 3.94, 32.0], [3.09, 3.93, 31.98], [1.63, 5.16, 31.26], [-1.37, 5.17, 31.27], [-4.83, 5.42, 31.12], [0.13, 6.35, 30.52], [-1.68, 8.06, 29.58], [1.9, 8.09, 29.66], [0.13, 9.75, 28.64], [0.13, 5.3, 27.98], [3.72, 5.74, 28.04], [-3.32, 5.54, 27.91], [2.26, 6.99, 27.32], [-1.89, 6.8, 27.23], [1.59, 2.47, 26.28], [-1.34, 2.85, 26.37], [0.13, 8.21, 26.42], [0.25, 3.93, 25.43], [2.28, 5.36, 25.32]], "largest_force_eV_per_A": 0.049}, "notes_on_the_results": {"warnings": ["KAgO's bare levels, and so the dipole, are those of its partly filled plane, and may be far from a real surface's. So may the line-up, where the crystals hardly bond."]}, "run_times": ["structure search with the learned potential PET-MAD and D3 (144 atoms): 396 s on 16 vCPUs (AMD EPYC).", "r²SCAN+rVV10 potentials and edges of a bulk crystal in our DFT code, 2 runs (4 to 12 atoms): 4 to 13 s each on 16 vCPUs (AMD EPYC).", "HSE06 band edges of a bulk crystal in our DFT code, 2 runs (4 to 12 atoms): 8 to 20 s each on 16 vCPUs (AMD EPYC, Intel Xeon).", "r²SCAN+rVV10 relaxation of a slab in our DFT code, 3 runs (48 to 144 atoms): 39 to 289 s each on 16 vCPUs (AMD EPYC, Intel Xeon).", "r²SCAN+rVV10 single point of a slab in our DFT code, 3 runs (48 to 144 atoms): 38 to 272 s each on 16 vCPUs (AMD EPYC, Intel Xeon)."]}